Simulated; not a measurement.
{"formula": "Mo2Ga5", "space_group": "P4/mbm", "property": "plasma frequency and Fermi velocity", "method": {"name": "r²SCAN", "program": "The DFT code and BoltzTraP2 26.3.1", "known_error": "In our tests on 28 metals, its plasma frequencies missed the measured ones by 13% in the median and were mostly too high, most of all in the magnets Fe and FeSn, at 1.7 and 2.6 times the measured."}, "notes": ["BoltzTraP2 interpolated the bands from 651 irreducible k-points. The sums over the Fermi surface are at 300 K, without spin–orbit coupling. The plasma frequency is Drude's, unscreened. All electrons are taken to have one mean free path λ, which isn't calculated. Correlations that make electrons heavier are left out."], "values": {"plasma_frequency_eV": 3.26, "rms_fermi_velocity_1e5_m_per_s": 3.58, "resistivity_times_mean_free_path_1e-16_ohm_m2": 18.3, "lowest_plasma_frequency_eV": 3.02, "highest_plasma_frequency_eV": 3.68, "resistivity_times_mean_free_path_along_best_axis_1e-16_ohm_m2": 16.4, "resistivity_times_mean_free_path_along_worst_axis_1e-16_ohm_m2": 19.5}, "structure": {"cell": {"a": 9.044, "c": 2.713}, "sites": [["Mo", "4g", 0.1796, 0.6796, 0], ["Ga", "2c", 0, 0.5, 0.5], ["Ga", "8j", 0.0579, 0.1992, 0.5]], "relaxed_in": "r²SCAN", "starting_structure": "a guess, made by putting other elements into another crystal's structure, and relaxing or resizing it with learned potentials"}, "ground_state": {"method": "r²SCAN", "program": "dft", "energy_above_hull_meV_per_atom": 57, "magnetic_order": "none"}, "notes_on_the_results": {"notes": ["The plasma frequency is 3.02 eV in the ab plane and 3.68 along c, with a root mean square of 3.26. On their own k-mesh, these sums have 0.50 states per eV and atom at the Fermi level.", "The resistivity times λ is 19.5 × 10⁻¹⁶ Ω m² in the ab plane and 16.4 along c, with a harmonic mean of 18.3."]}, "run_times": {"this_property": ["r²SCAN single point with band energies (14 atoms, 180 k-points, bands at 50 k-points): 27 s on 4 vCPUs (Intel Xeon).", "r²SCAN single point with band energies, 6 runs (14 atoms, 180 k-points): from 14 s (bands at 112 k-points) to 42 s (bands at 651 k-points) on 16 vCPUs (Intel Xeon), summing to 2.6 min.", "BoltzTraP2, band interpolation and Boltzmann transport, 4 runs (14 atoms): from 5 s (7 bands, 50 irreducible k-points) to 9 s (8 bands, 264 irreducible k-points) on 4 vCPUs (Intel Xeon), summing to 27 s.", "Together these used 45 vCPU-minutes."]}}